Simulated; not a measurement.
{"series": "Adsorption of Pt(MeCp)Me3 on β-Ga₂O₃(010)", "what_changes": "how the surface is ended", "about": "These values are gathered from the members' own records, and the series may have further members that aren't given here. A pair of members is compared in the methods that have both. The methods disagree on it if two put it in opposite orders, each by more than any stated margin, and it's otherwise too close to tell if one is within that margin. Signs are counted likewise. A percentage is null where the mean size is within the margin. Agreement between methods doesn't show that they're right.", "quantities": [{"quantity": "adsorption energy, in eV", "methods_and_checks": ["Plane-wave PAW DFT, with one adsorbate in a periodic slab's cell. A learned potential proposed the poses, r²SCAN+rVV10 relaxed the best, and the other functionals took its lowest structure, which they relaxed again on metals and left as it was elsewhere, so another form may be lower in them. Each value is for the lowest structure found in which the adsorbate stays whole, counted from the clean slab and the free adsorbate, and is negative for binding. A member that reacted in every start, or in effect in its lowest structure, is missing. Reactions weren't searched for and no barrier was calculated, so a member with no remark on a lower product may be only metastable too. Members can also differ in their cell, as each one's coverage shows, and unlike surfaces in their slab's thickness and in how fully they're ended."], "members": [{"member": "bare β-Ga₂O₃(010)", "note": "0.7 per nm²; C bonded to the surface's Ga at 2.02 Å, with 4 Pt–C bonds much stretched; counted from a metastable form of the clean slab; its class is unchecked against measurements; its own record has a doubt", "r²SCAN+rVV10": -1.72, "rev-vdW-DF2": -1.26, "RPBE-D3": -1.39, "HSE06-D3": -1.67, "ωB97M-V": -1.57}, {"member": "fluorinated β-Ga₂O₃(010), with 2.9 terminal F and 8.7 bridging F per nm²", "note": "0.7 per nm²; C bonded to the surface's Ga at 2.08 Å, with 1 Ga–F bond of the slab opened; counted from a metastable form of the clean slab; its class is unchecked against measurements", "r²SCAN+rVV10": -1.49, "rev-vdW-DF2": -1.27, "RPBE-D3": -1.14, "HSE06-D3": -1.4, "ωB97M-V": -1.33}, {"member": "hydroxylated β-Ga₂O₃(010), with 5.8 terminal OH and 5.8 bridging OH per nm²", "note": "0.7 per nm²; no bond to the surface; counted from a metastable form of the clean slab; its class is unchecked against measurements", "r²SCAN+rVV10": -0.95, "rev-vdW-DF2": -0.74, "RPBE-D3": -0.84, "HSE06-D3": -0.96, "ωB97M-V": -0.99}], "agreement": {"margin": 0.05, "all methods": {"on_each_member's_sign": {"agree": 3, "disagree": 0}, "on_each_pair's_order": {"agree": 2, "disagree": 0, "too_close_to_tell": 1}}, "rev-vdW-DF2 against r²SCAN+rVV10": {"on_each_member's_sign": {"agree": 3, "disagree": 0}, "on_each_pair's_order": {"agree": 2, "disagree": 0, "too_close_to_tell": 1}, "mean_difference": 0.297, "mean_absolute_difference_as_percent_of_the_mean_size": 21.4, "mean_absolute_difference_in_changes_between_members_as_percent_of_their_mean_size": 32.5}, "RPBE-D3 against r²SCAN+rVV10": {"on_each_member's_sign": {"agree": 3, "disagree": 0}, "on_each_pair's_order": {"agree": 3, "disagree": 0}, "mean_difference": 0.263, "mean_absolute_difference_as_percent_of_the_mean_size": 19.0, "mean_absolute_difference_in_changes_between_members_as_percent_of_their_mean_size": 31.2}, "HSE06-D3 against r²SCAN+rVV10": {"on_each_member's_sign": {"agree": 3, "disagree": 0}, "on_each_pair's_order": {"agree": 3, "disagree": 0}, "mean_difference": 0.0433, "mean_absolute_difference_as_percent_of_the_mean_size": 3.6, "mean_absolute_difference_in_changes_between_members_as_percent_of_their_mean_size": 13.0}, "ωB97M-V against r²SCAN+rVV10": {"on_each_member's_sign": {"agree": 3, "disagree": 0}, "on_each_pair's_order": {"agree": 3, "disagree": 0}, "mean_difference": 0.09, "mean_absolute_difference_as_percent_of_the_mean_size": 8.4, "mean_absolute_difference_in_changes_between_members_as_percent_of_their_mean_size": 26.0}}}]}